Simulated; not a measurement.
{"material": "Pnma Ba₃GeO(010) on P-3m1 Nd₂O₂S(01-11)", "family": "junctions of semiconductors and insulators", "design": {"substrate": "Nd2O2S", "film": "Ba3GeO", "fit": 1}, "method": "One abrupt interface between two stoichiometric slabs in vacuum, at 0 K, with the film strained to the substrate. Indices are on the axes of each space group's standard setting. Each crystal was relaxed beforehand in r²SCAN+rVV10 in VASP. The learned potential PET-MAD ranked its faces and endings, and with D3 chose the arrangement, and but for magnetic metals and some other magnets set the film's thinning and inner displacements and each slab's far face, which DFT holds as they are. r²SCAN+rVV10 in our DFT code (PAW, 480 eV, dipole correction) relaxed up to 6 Å on each side of the interface, and the same atoms of each slab alone, for up to three pairs of endings. The values are those of the pair with the highest work of separation less the cost of its two cuts, which is the potential's less what the bare slabs gain in DFT. Band edges are those of the unstrained bulk crystals in HSE06, plus any spin–orbit shift from r²SCAN in VASP, lined up by the atoms' potentials in each slab's middle, and followed to the interface along any field there.", "check_against_measurements": {"summary": "The valence offsets were compared with published measurements on 103 pairs, whatever face was measured, and the conduction offsets on 40, many of them derived from measured gaps. They were 0.91 and 0.93 eV off (root mean square). Half of the valence offsets were within 0.38 eV, but 19 missed by over 1 eV, and the worst by 3.9 eV. Sorted afterwards, those with a face that is said to be made neutral by a partly filled plane, or with a warning of a field, did no better than predicting no change, and those with a gap of over 6 eV were about 1.2 eV off. The work and the dipole are unchecked. About a fifth of the library was added after this comparison: most of its magnets, ordered alloys and semimetals, every crystal of over 24 atoms, and those with Pr, Nd or a noble gas.", "properties": {"valence offset": {"bar": "missed, with a mean error in a change of 0.92 eV, against a bar of 0.35 and 1.76 for predicting no change", "least_change_taken_as_resolved": "0.95 eV"}, "conduction offset": {"bar": "missed, with a mean error in a change of 0.70 eV, against a bar of 0.35 and 1.42 for predicting no change", "least_change_taken_as_resolved": "0.95 eV"}}}, "warnings": ["The 4f electrons of Nd are held in the core, as for a trivalent atom, by pslibrary's PAW files with an added f projector that was set by agreement with VASP.", "In real Nd₂O₂S, 4f levels can lie inside this gap, which may then be narrower by half an eV or more, and neither code has them.", "Nothing tests how far the two crystals would react in time, or whether this interface could be grown. Other faces, endings or oxygen contents can give very different values."], "caution": "Some of these results are doubtful; see the notes after them.", "substrate": {"formula": "Nd2O2S", "space_group": "P-3m1", "lattice_lengths_A": [3.958, 3.958, 6.808], "face": "(01-11)", "cells_in_the_ending": 1, "outer_planes_before_relaxing": "O, NdS at 0.8 Å, Nd at 1.1 Å, O at 1.8 Å", "on_the_relaxed_bare_face": "each element's outermost atom lies at a depth of 0.0 Å for O, 0.6 Å for Nd and 0.6 Å for S", "hse06_gap_eV": 3.89, "r2scan_rvv10_gap_without_spin_orbit_coupling_eV": 3.18, "spin_orbit_coupling_included": true, "bare_ionisation_energy_eV": 5.87, "bare_electron_affinity_eV": 1.97}, "film": {"formula": "Ba3GeO", "space_group": "Pnma", "lattice_lengths_A": [7.586, 10.701, 7.507], "face": "(010)", "cells_in_the_ending": 1, "outer_planes_before_relaxing": "O, Ba₂ at 0.4 Å, Ba₂Ge₂ at 2.7 Å (the cut goes through a plane of O₂, and leaves it partly filled, with O)", "on_the_relaxed_bare_face": "each element's outermost atom lies at a depth of 0.0 Å for O, 0.1 Å for Ba and 2.3 Å for Ge", "note": "The lattice lengths are the unstrained crystal's, and the bare levels the strained film's.", "hse06_gap_eV": 0.58, "r2scan_rvv10_gap_without_spin_orbit_coupling_eV": 0.47, "spin_orbit_coupling_included": true, "bare_ionisation_energy_eV": 2.05, "bare_electron_affinity_eV": 1.46}, "fit": "2 cells of Ba₃GeO(010) on 4 of Nd₂O₂S(01-11), with [100] along [2-1-10], in 120.7 Å² and 220 atoms; the film is strained by +4.3% and +1.5% in the plane and −2.1% along its normal", "values": {"valence_offset_eV": 3.16, "conduction_offset_eV": -0.16, "work_of_separation_J_per_m2": 0.61, "shortest_distance_across_A": 2.34, "interface_dipole_eV": -0.66, "alignment": "straddling (type I), with the lower conduction edge in Ba₃GeO and the higher valence edge in Ba₃GeO"}, "standard_errors": {}, "definitions": {"valence_offset_eV": "The film's valence edge less the substrate's.", "conduction_offset_eV": "The film's conduction edge less the substrate's.", "work_of_separation_J_per_m2": "The energy to part the interface into two relaxed slabs, with the film still strained.", "shortest_distance_across_A": "The shortest distance between an atom of the substrate and one of the film.", "interface_dipole_eV": "How far joining raises the film's levels against the substrate's, from where a common vacuum level puts them."}, "search": ["the learned potential PET-MAD, with D3's dispersion, relaxed 32 placings, and has a work of separation of 0.61 J/m² for this one", "Nd₂O₂S ends, before relaxing and in one cell of its face, in O, NdS at 0.8 Å, Nd at 1.1 Å, O at 1.8 Å", "Ba₃GeO ends, before relaxing and in one cell of its face, in O, Ba₂ at 0.4 Å, Ba₂Ge₂ at 2.7 Å (the cut goes through a plane of O₂, and leaves it partly filled, with O)", "the potential has no spin, and was given La in place of Nd"], "other_endings": [], "bonding": "shortest distance across 2.34 Å (O–Nd, the film's atom first); contacts within 1.17 times their covalent radii and 0.7 Å of both atoms' shortest: O–Nd 1.7 per nm² at 2.34 Å, Ba–O 3.3 per nm² at 2.58–2.64 Å", "structure": {"cell_A": [[-7.915, 0.0, 0.0], [0.0, -15.245, 0.0], [0.0, 0.0, 60.48]], "symbols": "O Nd S Nd O O Nd S Nd O O Nd S Nd O O Nd S Nd O O Nd S Nd O O Nd S Nd O O Nd S Nd O O Nd S Nd O O Nd S Nd O O Nd S Nd O O Nd S Nd O O Nd S Nd O O Nd S Nd O O Nd S Nd O O Nd S Nd O O Nd S Nd O O Nd S Nd O O Nd S Nd O O Nd S Nd O O Nd S Nd O O Nd S Nd O O Nd S Nd O O Nd S Nd O O Nd S Nd O O Ba Ba Ba Ba Ge Ge Ba Ba O O Ba Ba Ba Ba Ge Ge Ba Ba O O Ba Ba Ba Ba Ge Ge Ba Ba O O Ba Ba Ba Ba Ge Ge Ba Ba O O Ba Ba Ba Ba Ge Ge Ba Ba O O Ba Ba Ba Ba Ge Ge Ba Ba O O Ba Ba Ba Ba Ge Ge Ba Ba O O Ba Ba Ba Ba Ge Ge Ba Ba O O Ba Ba Ba Ba Ge Ge Ba Ba O O Ba Ba Ba Ba Ge Ge Ba Ba O", "substrate_atoms": 120, "positions_from_the_learned_potential_A": [[-1.98, -4.18, 7.74], [-3.96, -5.28, 8.32], [-1.98, -7.58, 8.35], [-1.98, -2.13, 8.75], [-3.96, -3.18, 9.53], [-3.96, -5.79, 10.68], [-1.98, -6.88, 11.45], [-1.98, -1.46, 11.66], [-3.96, -3.68, 11.84], [-1.98, -4.78, 12.58], [-1.98, -7.34, 13.89], [-1.98, -0.78, 14.63], [-3.96, -3.0, 14.79], [-1.98, -5.22, 14.95], [-3.96, -6.28, 15.7], [-1.98, -1.26, 16.95], [-3.96, -2.32, 17.69], [-1.98, -4.54, 17.85], [-3.96, -6.76, 18.02], [-3.96, -0.2, 18.76], [-3.95, -2.76, 20.1], [-1.98, -3.82, 20.86], [-3.95, -6.07, 20.96], [-3.94, -0.67, 21.18], [-1.98, -1.72, 22.03], [-2.01, -4.35, 23.23], [-4.0, -5.49, 23.76], [-5.91, -7.57, 24.53], [-2.1, -2.29, 24.63], [-4.17, -3.52, 24.96], [-0.0, -11.8, 7.74], [-1.98, -12.9, 8.32], [-0.0, -15.2, 8.35], [-0.0, -9.76, 8.75], [-1.98, -10.8, 9.53], [-1.98, -13.41, 10.68], [-0.0, -14.5, 11.45], [-0.0, -9.08, 11.66], [-1.98, -11.3, 11.84], [-7.91, -12.4, 12.58], [-0.0, -14.96, 13.89], [-7.92, -8.4, 14.63], [-1.98, -10.62, 14.79], [-0.0, -12.84, 14.95], [-1.98, -13.9, 15.7], [-0.0, -8.88, 16.95], [-1.98, -9.94, 17.69], [-7.92, -12.16, 17.85], [-1.98, -14.38, 18.02], [-1.98, -7.82, 18.76], [-1.98, -10.39, 20.1], [-7.89, -11.49, 20.75], [-1.98, -13.69, 20.99], [-1.99, -8.29, 21.19], [-7.88, -9.35, 21.95], [-7.83, -12.0, 23.06], [-1.93, -13.09, 23.81], [-3.98, -15.24, 24.39], [-7.79, -9.88, 24.21], [-1.73, -11.09, 24.97], [-5.94, -4.18, 7.74], [-0.0, -5.28, 8.32], [-5.94, -7.58, 8.35], [-5.94, -2.13, 8.75], [-7.91, -3.18, 9.53], [-7.92, -5.79, 10.68], [-5.94, -6.88, 11.45], [-5.94, -1.46, 11.66], [-7.91, -3.68, 11.84], [-5.93, -4.78, 12.58], [-5.94, -7.34, 13.89], [-5.94, -0.78, 14.63], [-7.92, -3.0, 14.79], [-5.94, -5.22, 14.95], [-7.92, -6.28, 15.7], [-5.94, -1.26, 16.95], [-7.92, -2.32, 17.69], [-5.94, -4.54, 17.85], [-0.0, -6.76, 18.02], [-7.92, -0.2, 18.76], [-0.02, -2.75, 20.09], [-5.96, -3.86, 20.76], [-0.02, -6.09, 21.0], [-0.03, -0.66, 21.17], [-5.96, -1.73, 21.96], [-6.01, -4.38, 23.06], [-0.03, -5.46, 23.84], [-1.94, -7.6, 24.42], [-6.03, -2.27, 24.23], [-7.89, -3.47, 25.11], [-3.96, -11.8, 7.74], [-5.94, -12.9, 8.32], [-3.96, -15.2, 8.35], [-3.96, -9.76, 8.75], [-5.94, -10.8, 9.53], [-5.94, -13.41, 10.68], [-3.96, -14.5, 11.45], [-3.96, -9.08, 11.66], [-5.94, -11.3, 11.84], [-3.96, -12.4, 12.58], [-3.96, -14.96, 13.89], [-3.96, -8.4, 14.63], [-5.94, -10.62, 14.79], [-3.96, -12.84, 14.95], [-5.94, -13.9, 15.7], [-3.96, -8.88, 16.95], [-5.94, -9.94, 17.69], [-3.96, -12.16, 17.85], [-5.94, -14.38, 18.02], [-5.94, -7.82, 18.76], [-5.91, -10.38, 20.09], [-3.95, -11.44, 20.87], [-5.91, -13.71, 21.0], [-5.89, -8.28, 21.16], [-3.95, -9.34, 22.02], [-3.91, -11.97, 23.25], [-5.9, -13.09, 23.83], [-0.0, -15.18, 24.53], [-3.84, -9.91, 24.66], [-5.95, -11.14, 25.15], [-2.94, -2.62, 52.74], [-4.64, -4.18, 52.62], [-0.87, -3.63, 52.69], [-7.24, -14.33, 50.5], [-3.29, -1.29, 50.69], [-2.6, -5.72, 50.51], [-6.66, -2.31, 50.46], [-0.79, -3.77, 48.33], [-4.69, -4.31, 48.34], [-7.02, -13.71, 47.99], [-3.06, -2.1, 47.92], [-5.37, -0.57, 47.51], [-1.41, -0.0, 47.52], [-6.9, -5.44, 45.29], [-2.91, -2.75, 45.29], [-3.38, -13.69, 45.29], [-7.36, -2.14, 45.28], [-1.42, -0.01, 43.05], [-5.37, -0.57, 43.06], [-3.08, -2.18, 42.67], [-7.04, -13.63, 42.66], [-4.76, -4.37, 42.28], [-0.8, -3.82, 42.26], [-7.19, -14.18, 40.04], [-3.26, -1.63, 40.04], [-2.8, -5.93, 40.04], [-6.73, -2.24, 40.05], [-0.8, -3.81, 37.82], [-4.76, -4.37, 37.8], [-7.05, -13.62, 37.43], [-3.08, -2.19, 37.42], [-5.37, -0.57, 37.03], [-1.41, -0.0, 37.04], [-6.9, -5.44, 34.8], [-2.91, -2.75, 34.8], [-3.38, -13.69, 34.8], [-7.36, -2.14, 34.8], [-1.42, -0.01, 32.57], [-5.37, -0.57, 32.58], [-2.98, -2.13, 32.2], [-7.06, -13.74, 32.1], [-4.62, -4.28, 31.72], [-0.73, -3.74, 31.77], [-7.28, -14.33, 29.59], [-3.14, -1.21, 29.15], [-2.55, -5.8, 29.65], [-6.48, -2.24, 29.71], [-0.49, -3.8, 27.62], [-4.35, -4.11, 27.45], [-2.42, -2.51, 27.03], [-2.94, -10.24, 52.74], [-4.64, -11.8, 52.62], [-0.87, -11.25, 52.69], [-7.24, -6.7, 50.5], [-3.29, -8.92, 50.69], [-2.6, -13.34, 50.51], [-6.66, -9.94, 50.46], [-0.79, -11.39, 48.33], [-4.69, -11.93, 48.34], [-7.02, -6.09, 47.99], [-3.06, -9.72, 47.92], [-5.37, -8.19, 47.51], [-1.41, -7.63, 47.52], [-6.9, -13.06, 45.29], [-2.91, -10.37, 45.29], [-3.38, -6.07, 45.29], [-7.36, -9.76, 45.28], [-1.42, -7.63, 43.05], [-5.37, -8.19, 43.06], [-3.08, -9.81, 42.67], [-7.04, -6.0, 42.66], [-4.76, -11.99, 42.28], [-0.8, -11.44, 42.26], [-7.19, -6.56, 40.04], [-3.26, -9.25, 40.04], [-2.8, -13.56, 40.04], [-6.73, -9.86, 40.05], [-0.8, -11.43, 37.82], [-4.76, -11.99, 37.8], [-7.05, -6.0, 37.43], [-3.08, -9.81, 37.42], [-5.37, -8.19, 37.03], [-1.41, -7.63, 37.04], [-6.9, -13.06, 34.8], [-2.91, -10.37, 34.8], [-3.38, -6.07, 34.8], [-7.36, -9.76, 34.8], [-1.42, -7.63, 32.57], [-5.37, -8.19, 32.58], [-3.13, -9.73, 32.2], [-7.02, -6.09, 32.11], [-4.77, -11.9, 31.78], [-0.9, -11.4, 31.78], [-7.23, -6.75, 29.59], [-3.47, -8.89, 29.26], [-2.74, -13.32, 29.63], [-6.83, -9.91, 29.73], [-1.29, -11.23, 27.48], [-5.16, -11.84, 27.57], [-3.54, -10.15, 27.03]], "relaxed_positions_A": [[-1.98, -4.18, 7.74], [-3.96, -5.28, 8.32], [-1.98, -7.58, 8.35], [-1.98, -2.13, 8.75], [-3.96, -3.18, 9.53], [-3.96, -5.79, 10.68], [-1.98, -6.88, 11.45], [-1.98, -1.46, 11.66], [-3.96, -3.68, 11.84], [-1.98, -4.78, 12.58], [-1.98, -7.34, 13.89], [-1.98, -0.78, 14.63], [-3.96, -3.0, 14.79], [-1.98, -5.22, 14.95], [-3.96, -6.28, 15.7], [-1.98, -1.26, 16.95], [-3.96, -2.32, 17.69], [-1.98, -4.54, 17.85], [-3.96, -6.76, 18.02], [-3.96, -0.2, 18.76], [-3.97, -2.8, 20.01], [-1.99, -3.82, 20.78], [-3.96, -6.08, 20.88], [-3.95, -0.71, 21.12], [-1.99, -1.74, 21.86], [-2.02, -4.39, 23.07], [-4.0, -5.51, 23.63], [-5.92, -7.63, 24.15], [-2.11, -2.33, 24.44], [-4.15, -3.53, 24.78], [-0.0, -11.8, 7.74], [-1.98, -12.9, 8.32], [-0.0, -15.2, 8.35], [-0.0, -9.76, 8.75], [-1.98, -10.8, 9.53], [-1.98, -13.41, 10.68], [-0.0, -14.5, 11.45], [-0.0, -9.08, 11.66], [-1.98, -11.3, 11.84], [-7.91, -12.4, 12.58], [0.0, -14.96, 13.89], [-7.92, -8.4, 14.63], [-1.98, -10.62, 14.79], [0.0, -12.84, 14.95], [-1.98, -13.9, 15.7], [0.0, -8.88, 16.95], [-1.98, -9.94, 17.69], [-7.92, -12.16, 17.85], [-1.98, -14.38, 18.02], [-1.98, -7.82, 18.76], [-1.97, -10.42, 20.02], [-7.89, -11.49, 20.69], [-1.98, -13.7, 20.91], [-1.98, -8.33, 21.12], [-7.88, -9.39, 21.82], [-7.85, -12.04, 22.94], [-1.93, -13.11, 23.69], [-3.99, -15.28, 24.09], [-7.8, -9.95, 24.05], [-1.77, -11.09, 24.79], [-5.94, -4.18, 7.74], [-0.0, -5.28, 8.32], [-5.94, -7.58, 8.35], [-5.94, -2.13, 8.75], [-7.91, -3.18, 9.53], [-7.92, -5.79, 10.68], [-5.94, -6.88, 11.45], [-5.94, -1.46, 11.66], [-7.91, -3.68, 11.84], [-5.93, -4.78, 12.58], [-5.94, -7.34, 13.89], [-5.94, -0.78, 14.63], [-7.92, -3.0, 14.79], [-5.94, -5.22, 14.95], [-7.92, -6.28, 15.7], [-5.94, -1.26, 16.95], [-7.92, -2.32, 17.69], [-5.94, -4.54, 17.85], [0.0, -6.76, 18.02], [-7.92, -0.2, 18.76], [-0.02, -2.79, 20.01], [-5.96, -3.86, 20.7], [-0.02, -6.09, 20.91], [-0.04, -0.7, 21.12], [-5.96, -1.77, 21.83], [-6.01, -4.42, 22.94], [-0.04, -5.47, 23.69], [-1.94, -7.67, 24.08], [-6.02, -2.33, 24.08], [-7.9, -3.47, 24.9], [-3.96, -11.8, 7.74], [-5.94, -12.9, 8.32], [-3.96, -15.2, 8.35], [-3.96, -9.76, 8.75], [-5.94, -10.8, 9.53], [-5.94, -13.41, 10.68], [-3.96, -14.5, 11.45], [-3.96, -9.08, 11.66], [-5.94, -11.3, 11.84], [-3.96, -12.4, 12.58], [-3.96, -14.96, 13.89], [-3.96, -8.4, 14.63], [-5.94, -10.62, 14.79], [-3.96, -12.84, 14.95], [-5.94, -13.9, 15.7], [-3.96, -8.88, 16.95], [-5.94, -9.94, 17.69], [-3.96, -12.16, 17.85], [-5.94, -14.38, 18.02], [-5.94, -7.82, 18.76], [-5.91, -10.42, 20.01], [-3.94, -11.45, 20.79], [-5.91, -13.71, 20.9], [-5.9, -8.32, 21.11], [-3.95, -9.36, 21.86], [-3.91, -12.0, 23.09], [-5.9, -13.11, 23.67], [-0.0, -15.26, 24.13], [-3.85, -9.94, 24.46], [-5.95, -11.13, 24.92], [-2.92, -2.49, 52.6], [-4.62, -4.05, 52.48], [-0.86, -3.5, 52.55], [-7.23, -14.2, 50.36], [-3.28, -1.16, 50.55], [-2.58, -5.59, 50.36], [-6.64, -2.18, 50.32], [-0.77, -3.64, 48.19], [-4.67, -4.18, 48.2], [-7.01, -13.58, 47.85], [-3.05, -1.97, 47.77], [-5.35, -0.43, 47.36], [-1.4, 0.13, 47.38], [-6.88, -5.31, 45.14], [-2.89, -2.62, 45.14], [-3.36, -13.56, 45.14], [-7.35, -2.01, 45.14], [-1.4, 0.12, 42.9], [-5.36, -0.43, 42.92], [-3.07, -2.05, 42.52], [-7.03, -13.5, 42.52], [-4.74, -4.24, 42.14], [-0.78, -3.68, 42.12], [-7.17, -14.05, 39.9], [-3.25, -1.5, 39.9], [-2.78, -5.8, 39.9], [-6.71, -2.11, 39.9], [-0.79, -3.68, 37.68], [-4.74, -4.24, 37.66], [-7.03, -13.49, 37.28], [-3.07, -2.06, 37.28], [-5.35, -0.43, 36.88], [-1.4, 0.13, 36.9], [-6.88, -5.31, 34.66], [-2.89, -2.62, 34.66], [-3.36, -13.56, 34.66], [-7.35, -2.01, 34.66], [-1.4, 0.12, 32.42], [-5.36, -0.43, 32.44], [-2.96, -2.01, 32.04], [-7.06, -13.61, 31.95], [-4.6, -4.13, 31.59], [-0.72, -3.61, 31.62], [-7.21, -14.15, 29.47], [-3.11, -1.06, 28.98], [-2.54, -5.66, 29.49], [-6.41, -2.09, 29.5], [-0.46, -3.63, 27.45], [-4.31, -3.96, 27.32], [-2.39, -2.38, 26.77], [-2.92, -10.11, 52.6], [-4.62, -11.67, 52.48], [-0.86, -11.12, 52.55], [-7.23, -6.57, 50.36], [-3.28, -8.79, 50.55], [-2.58, -13.21, 50.36], [-6.64, -9.81, 50.32], [-0.77, -11.26, 48.19], [-4.67, -11.8, 48.2], [-7.01, -5.96, 47.85], [-3.05, -9.59, 47.77], [-5.35, -8.06, 47.36], [-1.4, -7.5, 47.38], [-6.88, -12.93, 45.14], [-2.89, -10.24, 45.14], [-3.36, -5.94, 45.14], [-7.35, -9.63, 45.14], [-1.4, -7.5, 42.9], [-5.36, -8.06, 42.92], [-3.07, -9.68, 42.52], [-7.03, -5.87, 42.52], [-4.74, -11.86, 42.14], [-0.78, -11.31, 42.12], [-7.17, -6.43, 39.9], [-3.25, -9.12, 39.9], [-2.78, -13.43, 39.9], [-6.71, -9.73, 39.9], [-0.79, -11.3, 37.68], [-4.74, -11.86, 37.66], [-7.03, -5.87, 37.28], [-3.07, -9.68, 37.28], [-5.35, -8.06, 36.88], [-1.4, -7.5, 36.9], [-6.88, -12.93, 34.66], [-2.89, -10.24, 34.66], [-3.36, -5.94, 34.66], [-7.35, -9.63, 34.66], [-1.4, -7.5, 32.42], [-5.36, -8.06, 32.44], [-3.14, -9.62, 32.02], [-7.05, -5.96, 31.97], [-4.81, -11.75, 31.66], [-0.96, -11.28, 31.64], [-7.22, -6.6, 29.48], [-3.49, -8.77, 29.12], [-2.82, -13.15, 29.43], [-6.87, -9.79, 29.56], [-1.38, -11.05, 27.34], [-5.25, -11.65, 27.41], [-3.6, -10.0, 26.78]], "largest_force_eV_per_A": 0.049}, "notes_on_the_results": {"warnings": ["Ba₃GeO's bare levels, and so the dipole, are those of its partly filled plane, and may be far from a real surface's. So may the line-up, where the crystals hardly bond."]}, "run_times": ["structure search with the learned potential PET-MAD and D3 (220 atoms): 341 s on 16 vCPUs (AMD EPYC).", "r²SCAN+rVV10 potentials and edges of a bulk crystal in our DFT code, 2 runs (5 to 20 atoms): 6 to 20 s each on 16 vCPUs (AMD EPYC, Intel Xeon).", "HSE06 band edges of a bulk crystal in our DFT code (5 atoms): 36 s on 16 vCPUs (AMD EPYC).", "HSE06 band edges of a bulk crystal in our DFT code (20 atoms): 7 s on 60 vCPUs (AMD EPYC).", "r²SCAN+rVV10 relaxation of a slab in our DFT code, 2 runs (120 to 220 atoms): 138 to 1,989 s each on 16 vCPUs (Intel Xeon).", "r²SCAN+rVV10 single point of a slab in our DFT code (220 atoms): 453 s on 60 vCPUs (Intel Xeon).", "r²SCAN+rVV10 single point of a slab in our DFT code (120 atoms): 68 s on 16 vCPUs (Intel Xeon).", "r²SCAN+rVV10 relaxation of a slab in our DFT code (100 atoms): 796 s on 16 vCPUs (Intel Xeon).", "r²SCAN+rVV10 single point of a slab in our DFT code (100 atoms): 467 s on 16 vCPUs (AMD EPYC)."]}